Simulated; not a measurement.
{"property": "cleavage with guests", "host": "Si", "host_structure": "diamond-cubic", "plane": "(1 1 1)", "guest": "In on Si sites", "coverage": "1.95 per nm², which is 1 in 4 of the plane's own cells", "series": ["The cleavage of diamond-cubic Si on (1 1 1), with guests on Si sites, 1 in 4 cells", "The cleavage of diamond-cubic Si on (1 1 1), with In on Si sites"], "definition": "The guests lie in an ordered sheet at the cut. The work of separation is the energy to part the crystal at a cut, per unit area, and so is the sum of the two new faces' energies. The rigid one moves the two sides apart with no atom relaxed, and the traction is its slope with the opening. The relaxed work's change for each guest is the guest's energy on the new face less that in the crystal, which is the segregation energy in Rice and Wang's theory of embrittlement. A negative one weakens the crystal. The number of guests is fixed, as in a fast fracture, and every cell is neutral. The relaxed work takes them from their lowest form in the crystal to their lowest on a face, and the rigid one parts the crystal as it has relaxed around them. The rigid values are those of one cut. The cut one layer further along, or one that leaves the guests on the other half, can be weaker. Other defects of the same atoms in the crystal, such as an interstitial guest beside a vacancy, weren't searched, and may be lower. The z axis is the plane's normal, so a slab's upper face is (1 1 1).", "method": "r²SCAN in VASP 6.6.1 (a patched build), on 48 sites that are 18.8 Å thick, in a cell of 7.69 × 7.69 Å at 60°, with about 12.5 Å of vacuum once they're apart. The learned potential PET-MAD ranked the plane's cuts, of which r²SCAN's lowest was taken, and searched the clean faces for a reconstruction in this cell. It then relaxed the guest from the faces' outermost Si sites, and from each sort of Si site in the crystal, in 101 relaxations. r²SCAN relaxed the lowest forms, and every value and structure here is DFT's. In the crystal the plane's lattice and the cell's lean were held, and its height relaxed on the coarser mesh, so the traction at no opening isn't quite zero. Moments were tried with the guest in the crystal and on a face. Proposed forms in which a layer peels off, or a whole dense plane of a clean face slides onto other sites, were left out, since in a metastable crystal they begin another phase. The slab's middle, with 16 of its atoms, was held as in the crystal. The rest was relaxed on 9 k-points, and the energy is on 25 k-points, with Gaussian smearing of 0.1 eV and, where its faces differ, a dipole correction. A relaxation had that only if the slab has a gap and its two vacuum levels differ by over 1 eV. The closed cell has the same points in the plane, and its cut was opened by lengthening its third vector, with fewer points along that as it opens. All values are from plane waves to 600 eV and the PAW datasets Si and In_d_GW. Stresses were corrected for the basis's Pulay stress. Moments, parallel on each face, were tried on the atoms that lose bonds, in the rigid cut and in any low slab with a gap under 0.6 eV. A magnetic state is given if it's over 4 meV lower, so where moments are just setting in, a traction can be too high by a few per cent of the peak. PBEsol and r²SCAN+rVV10 repeated the key energies, and the traction at r²SCAN's peak, as single points on its structures, strained to their own lattices, but for r²SCAN+rVV10, which is on r²SCAN's. HSE06 repeated the relaxed work on the unstrained structures and 4 k-points, with r²SCAN's change to the finer mesh added. The other functionals had the starting moments of r²SCAN's magnetic states, and tried no others. Bader's charges are from critic2. Its grid moves them by up to 0.07 e among the perfect crystal's like atoms, whose mean is given. In Si's buckled faces they make the raised atoms positive, though those are usually held to take the electrons, so they aren't a measure of how the dangling bonds are filled. Neighbours are listed out to 2.87 Å, or to 1.22 times the nearest one's distance if that is more, and gaps are those on the k-mesh. There is no spin–orbit coupling, zero-point motion or temperature.", "known_errors": "Values of this sort haven't been checked against measurements. In a few tests, a finer k-mesh, a thicker slab or single points in a second code, our DFT code, moved a guest's change in the relaxed work by about 0.01 eV, or under 1% of its cell's work. A harder search of 9 random cases moved none by over 0.01 eV. Those forms are included, but a face, or a guest on a site, may have a lower one too. The changes in the rigid work and the traction depend far more on the guest's form, and on how it lies to the cut: with N in AlN, two equally low forms give the first as 0.0 and −1.0 eV. ", "doubts": ["Some of these results are doubtful; see the notes after them."], "change_in_the_relaxed_work_eV_per_guest": {"r2SCAN": -1.59, "PBEsol": -1.32, "r2SCAN+rVV10": -1.57, "HSE06": -1.81}, "agreement_on_that_change": "The methods agree on the sign. They span 0.49 eV, or 31% of their mean size.", "change_in_the_relaxed_work_percent": {"r2SCAN": -16.4, "PBEsol": -14.5, "r2SCAN+rVV10": -14.9, "HSE06": -18.5}, "change_in_the_rigid_work_eV_per_guest": {"r2SCAN": -0.56, "PBEsol": -0.76, "r2SCAN+rVV10": -0.54}, "change_in_the_peak_traction_percent": {"r2SCAN": -6.5, "PBEsol": -6.5, "r2SCAN+rVV10": -6.3}, "agreement_on_the_traction's_change": "The methods agree on the sign. They span 0.2 percentage points, or 3% of their mean size.", "relaxed_work_of_separation_J_per_m2": {"with_guests": {"r2SCAN": 2.53, "PBEsol": 2.42, "r2SCAN+rVV10": 2.81, "HSE06": 2.49}, "clean": {"r2SCAN": 3.03, "PBEsol": 2.84, "r2SCAN+rVV10": 3.3, "HSE06": 3.06}}, "peak_traction_GPa": {"with_guests": {"r2SCAN": 20.8, "PBEsol": 20.0, "r2SCAN+rVV10": 21.3}, "clean": {"r2SCAN": 22.2, "PBEsol": 21.4, "r2SCAN+rVV10": 22.7}}, "cut": {"bonds_broken_in_the_cell": "4 Si–Si of 2.36 Å", "outermost_atoms": "4 Si on both faces", "gap_between_its_atomic_planes_ang": 2.36}, "perfect_crystal_r2SCAN": {"space_group": "Fd-3m (227)", "conventional_cell_to_which_the_indices_refer": {"a_ang": 5.44}, "gap_eV": 0.8, "atoms": [{"element": "Si", "neighbours_ang": "4 Si at 2.356", "bader_charge_e": 0.0}]}, "guest_in_the_crystal_r2SCAN": {"distance_from_the_cut's_middle_ang": 1.13, "neighbours_ang": "1 Si at 2.509, 3 Si at 2.536", "bader_charge_e": 0.24, "expansion_along_the_normal_ang": 0.16, "gap_eV": 0.0, "starts_on_the_coarser_mesh": [{"start": "one of the search's", "ended": "as the one given"}, {"start": "a shake of the best", "energy_eV": 0.0}], "structure": {"cell_ang": [[7.693, 0.0, 0.0], [3.847, 6.663, 0.0], [0.0, 0.0, 19.001]], "atoms_ang": ["Si 1.923 1.110 1.393", "Si 3.866 2.232 2.045", "Si 3.869 2.234 4.396", "Si 5.770 3.331 5.219", "Si 5.770 3.331 7.551", "Si 7.693 4.442 8.314", "Si 7.689 4.439 10.666", "Si 9.617 5.552 11.413", "Si 9.617 5.552 13.740", "Si 11.514 6.647 14.593", "Si 11.430 6.599 16.926", "Si 3.847 4.442 1.199", "Si 5.770 5.530 2.045", "Si 5.770 5.527 4.396", "Si 7.693 6.663 5.157", "Si 7.694 6.662 7.521", "Si 9.617 7.773 8.314", "Si 9.617 7.779 10.666", "Si 11.539 8.884 11.470", "Si 11.538 8.885 13.835", "Si 13.463 10.024 14.593", "Si 13.463 10.121 16.926", "Si 15.388 11.104 17.822", "Si 5.770 1.111 1.199", "Si 7.674 2.232 2.045", "Si 7.671 2.234 4.396", "Si 9.617 3.331 5.157", "Si 9.617 3.332 7.521", "Si 11.540 4.442 8.314", "Si 11.545 4.439 10.666", "Si 13.463 5.551 11.470", "Si 13.463 5.549 13.835", "Si 15.413 6.647 14.593", "Si 15.497 6.599 16.926", "Si 17.310 7.775 17.822", "Si 7.693 4.442 1.199", "Si 9.617 5.552 1.992", "Si 9.617 5.552 4.361", "Si 11.540 6.663 5.157", "Si 11.539 6.662 7.521", "Si 13.463 7.773 8.313", "Si 13.463 7.773 10.678", "Si 15.388 8.884 11.470", "Si 15.389 8.885 13.835", "Si 17.310 9.994 14.638", "Si 17.310 9.994 17.003", "Si 19.232 11.104 17.822", "In 13.463 7.773 17.885"]}}, "guest_on_a_face_r2SCAN": {"face": "upper", "height_over_the_host's_outermost_atom_ang": 0.33, "neighbours_ang": "1 Si at 2.646, 2 Si at 2.773", "bader_charge_e": 0.48, "moment_muB": 0.0, "slab_gap_eV": 0.21, "ionisation_energy_of_the_highest_filled_level_which_may_be_a_surface_state_eV": {"upper_face": 4.27, "lower_face": 4.94}, "moment_muB_per_cell": 1.0, "starts_on_the_coarser_mesh": [{"start": "one of the search's", "energy_eV": 0.22, "face": "upper", "height_over_the_host's_outermost_atom_ang": 0.34, "neighbours_ang": "1 Si at 2.654, 2 Si at 2.767"}, {"start": "one of the search's", "energy_eV": 0.25, "face": "upper", "height_over_the_host's_outermost_atom_ang": -0.17, "neighbours_ang": "3 Si at 2.587"}, {"start": "one of the search's", "energy_eV": 0.25, "face": "upper", "height_over_the_host's_outermost_atom_ang": -0.17, "neighbours_ang": "3 Si at 2.588"}, {"start": "one of the search's", "energy_eV": 0.71, "face": "upper", "height_over_the_host's_outermost_atom_ang": -0.73, "neighbours_ang": "3 Si at 2.564"}, {"start": "a trial of moments", "ended": "as the one given"}, {"start": "a trial of moments on the proposal", "energy_eV": 0.0}, {"start": "a trial of moments on the proposal", "energy_eV": 0.27, "face": "upper", "height_over_the_host's_outermost_atom_ang": -0.12, "neighbours_ang": "1 Si at 2.604, 2 Si at 2.619"}, {"start": "a trial of moments on the proposal", "energy_eV": 0.27, "face": "upper", "height_over_the_host's_outermost_atom_ang": -0.14, "neighbours_ang": "2 Si at 2.600, 1 Si at 2.607"}, {"start": "a trial of moments on the proposal", "energy_eV": 0.72, "face": "upper", "height_over_the_host's_outermost_atom_ang": -0.73, "neighbours_ang": "3 Si at 2.564"}, {"start": "a shake of the best", "energy_eV": 0.0}], "structure": {"cell_ang": [[7.693, 0.0, 0.0], [3.847, 6.663, 0.0], [0.0, 0.0, 29.0]], "atoms_ang": ["Si 1.924 0.052 5.842", "Si 3.847 1.160 6.397", "Si 3.848 2.317 9.357", "Si 5.772 3.333 10.242", "Si 5.770 3.331 12.532", "Si 7.693 4.442 13.317", "Si 7.693 4.442 15.672", "Si 9.617 5.552 16.458", "Si 9.697 5.598 18.902", "Si 11.682 6.744 19.678", "Si 12.593 7.271 21.887", "Si 3.847 3.352 7.144", "Si 5.770 4.741 7.153", "Si 5.770 5.503 9.388", "Si 7.694 6.682 10.087", "Si 7.693 6.663 12.532", "Si 9.617 7.773 13.317", "Si 9.617 7.773 15.672", "Si 11.540 8.883 16.458", "Si 11.531 8.910 18.784", "Si 13.434 10.013 19.599", "Si 13.082 9.619 21.905", "Si 15.063 10.149 23.108", "Si 5.770 0.051 5.841", "Si 7.693 1.161 6.397", "Si 7.694 2.316 9.355", "Si 9.617 3.332 10.243", "Si 9.617 3.331 12.532", "Si 11.540 4.442 13.317", "Si 11.540 4.442 15.672", "Si 13.463 5.552 16.458", "Si 13.481 5.530 18.783", "Si 15.388 6.627 19.597", "Si 14.872 6.520 21.903", "Si 16.321 7.969 23.108", "Si 7.693 3.352 7.143", "Si 9.617 4.740 7.153", "Si 9.616 5.502 9.387", "Si 11.539 6.681 10.087", "Si 11.540 6.663 12.532", "Si 13.463 7.773 13.317", "Si 13.463 7.773 15.672", "Si 15.387 8.883 16.458", "Si 15.327 8.850 18.803", "Si 17.252 9.960 19.537", "Si 17.037 9.835 21.859", "Si 18.944 10.937 22.621", "In 10.736 6.198 23.436"]}}, "clean_slab_r2SCAN": {"ionisation_energy_of_the_highest_filled_level_which_may_be_a_surface_state_eV": 4.97, "largest_move_from_the_crystal's_sites_ang": 1.62, "gain_over_the_plane's_own_cell_by_reconstructing_J_per_m2": 0.12}, "rigid_opening_with_guests_r2SCAN": {"columns": ["opening_ang", "energy_J_per_m2", "traction_GPa", "gap_eV", "largest_moment_muB"], "rows": ["0 | 0.0 | 0.02 | 0.0 | –", "0.25 | 0.234 | 15.9 | 0.0 | –", "0.45 | 0.603 | 20.1 | 0.0 | –", "0.6 | 0.912 | 20.8 | 0.0 | –", "0.65 | 1.016 | 20.7 | 0.0 | –", "0.9 | 1.518 | 19.2 | 0.0 | –", "1.4 | 2.345 | 12.9 | 0.0 | 0.09", "2.2 | 2.873 | 2.68 | 0.0 | 0.24", "apart | 3.019 | – | 0.0 | 0.25"]}, "rigid_opening_clean_r2SCAN": {"columns": ["opening_ang", "energy_J_per_m2", "traction_GPa", "gap_eV", "largest_moment_muB"], "rows": ["0 | 0.0 | 0.01 | 0.81 | –", "0.25 | 0.252 | 17.1 | 0.78 | –", "0.45 | 0.648 | 21.6 | 0.74 | –", "0.6 | 0.979 | 22.2 | 0.7 | –", "0.65 | 1.09 | 22.2 | 0.68 | –", "0.9 | 1.627 | 20.5 | 0.51 | –", "1.4 | 2.517 | 13.9 | 0.2 | 0.09", "2.2 | 3.052 | 2.63 | 0.53 | 0.24", "apart | 3.193 | – | 0.68 | 0.26"]}, "notes_on_the_results": {"doubts": ["The clean slab's relaxation reaches its held middle, whose bonds changed by up to 4.2% and whose forces reach 0.6 eV/Å. So a thicker slab may give a lower work."]}, "run_times": ["r²SCAN relaxation of the crystal, in VASP (2 atoms): 70 s on 16 vCPUs (AMD EPYC).", "a search of cuts and their faces on the learned potential PET-MAD (12 atoms): 92 s on 16 vCPUs (AMD EPYC).", "r²SCAN relaxation of a slab, in VASP, 2 runs (12 atoms): 86 to 318 s each on 16 vCPUs (AMD EPYC).", "r²SCAN relaxation of a slab, from a shake, in VASP (12 atoms): 446 s on 16 vCPUs (AMD EPYC).", "a search of faces in a wider cell on the learned potential PET-MAD (48 atoms): 636 s on 16 vCPUs (AMD EPYC).", "r²SCAN relaxation of a slab, in VASP, 13 runs (48 atoms): 375 to 8,895 s each on 32 vCPUs (AMD EPYC, Intel Xeon).", "r²SCAN trial of moments, in VASP, 8 runs (48 atoms): 334 to 1,458 s each on 32 vCPUs (AMD EPYC, Intel Xeon).", "r²SCAN relaxation of a slab, from a shake, in VASP, 2 runs (48 atoms): 755 to 2,274 s each on 32 vCPUs (AMD EPYC, Intel Xeon).", "a search of a guest's sites on the learned potential PET-MAD (48 atoms): 397 s on 16 vCPUs (AMD EPYC).", "r²SCAN single point of the closed cell, in VASP, 5 runs (48 atoms): 81 to 354 s each on 32 vCPUs (AMD EPYC, Intel Xeon).", "r²SCAN single point of a slab, in VASP, 6 runs (48 atoms): 183 to 3,328 s each on 32 vCPUs (AMD EPYC, Intel Xeon).", "r²SCAN single point of a partly opened cut, in VASP, 14 runs (48 atoms): 276 to 2,416 s each on 32 vCPUs (AMD EPYC, Intel Xeon).", "PBEsol relaxation of the crystal, in VASP (2 atoms): 32 s on 16 vCPUs (AMD EPYC).", "PBEsol single point of the closed cell, in VASP, 2 runs (48 atoms): 170 to 230 s each on 32 vCPUs (AMD EPYC).", "PBEsol single point of a slab, in VASP, 4 runs (48 atoms): 252 to 1,802 s each on 32 vCPUs (AMD EPYC, Intel Xeon).", "PBEsol single point of a partly opened cut, in VASP, 2 runs (48 atoms): 192 to 502 s each on 32 vCPUs (AMD EPYC).", "r²SCAN+rVV10 single point of the closed cell, in VASP, 2 runs (48 atoms): 170 to 303 s each on 32 vCPUs (AMD EPYC).", "r²SCAN+rVV10 single point of a slab, in VASP, 4 runs (48 atoms): 531 to 2,973 s each on 32 vCPUs (AMD EPYC).", "r²SCAN+rVV10 single point of a partly opened cut, in VASP, 2 runs (48 atoms): 390 to 429 s each on 32 vCPUs (AMD EPYC).", "HSE06 single point of the closed cell, in VASP, 2 runs (48 atoms): 252 to 965 s each on 32 vCPUs (AMD EPYC).", "HSE06 single point of a slab, in VASP, 2 runs (48 atoms): 743 to 4,439 s each on 32 vCPUs (AMD EPYC).", "r²SCAN relaxation of the crystal with its guest, in VASP (48 atoms): 675 s on 32 vCPUs (AMD EPYC).", "r²SCAN relaxation of the crystal with its guest, from a shake, in VASP (48 atoms): 524 s on 32 vCPUs (AMD EPYC)."]}